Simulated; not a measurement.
{"material": "amorphous Si₉₅Ta₅ oxide", "family": "silicate, aluminate and oxynitride glasses", "design": {"Al": 0, "Mg": 0, "Sr": 0, "La": 0, "Y": 0, "Sc": 0, "Ta": 5, "Ti": 0, "nitrogen": 0}, "nominal_atomic_percent": {"Si": 31.41, "Ta": 1.65, "O": 66.94}, "method": "One small cell of this glass, which a learned potential quenched from the melt. r²SCAN in the DFT code relaxed the atoms without spin, in a cell whose volume the potential had set, and HSE06 was run on the result. A gap lies between a cell's highest filled and lowest empty levels at Γ, so tail and defect states count. The formation energy is from the elements' crystals and O₂ and N₂ molecules, with no correction. The quench is many orders of magnitude faster than any real melt's, and the glass has no hydrogen or pores, so a deposited film may be denser or lighter. This composition may crystallise or unmix when it is really melted.", "check_against_measurements": "None of these values has been checked against measurements.", "atoms_in_the_cell": {"O": 55, "Si": 25, "Ta": 2}, "shows_crystalline_order": false, "formation_energy_ev_per_atom": -2.911, "r2scan_gap_ev": 4.833, "hse06_gap_ev": 6.017, "relaxation": {"converged": true, "steps": 11, "energy_change_ev": -0.145, "largest_force_left_ev_per_angstrom": 0.01}, "structure_from_the_learned_potential": {"cubic_cell_side_angstrom": 10.801, "positions_angstrom": {"O": [[5.585, 3.31, 5.268], [0.05, 9.837, 1.167], [7.206, 8.916, 8.689], [3.037, 6.664, 10.449], [10.539, 3.335, 0.278], [4.905, 8.796, 10.731], [1.795, 7.076, 4.323], [9.535, 7.522, 8.517], [0.487, 3.117, 4.098], [9.597, 10.02, 9.243], [10.355, 6.977, 2.824], [4.713, 6.992, 2.103], [6.483, 6.272, 10.741], [4.905, 0.441, 10.557], [6.186, 2.505, 0.825], [0.493, 9.255, 3.669], [7.122, 1.601, 9.373], [4.141, 5.162, 3.929], [6.171, 4.784, 2.399], [0.63, 0.059, 7.409], [0.049, 5.474, 9.55], [3.565, 4.805, 8.835], [8.599, 7.293, 4.693], [4.341, 4.361, 0.585], [4.706, 2.672, 9.43], [8.474, 8.065, 10.789], [3.078, 0.307, 6.518], [6.941, 7.365, 6.689], [3.402, 9.84, 8.771], [2.782, 8.53, 6.431], [2.961, 3.153, 4.981], [8.843, 9.222, 2.858], [1.227, 2.41, 6.61], [5.192, 9.338, 7.035], [5.128, 7.066, 8.513], [10.086, 0.777, 3.084], [0.748, 8.089, 10.115], [8.721, 3.799, 9.197], [0.556, 1.072, 9.998], [7.787, 6.929, 2.186], [6.095, 6.784, 4.315], [7.573, 5.028, 5.619], [2.27, 3.008, 10.472], [1.248, 1.826, 1.849], [4.534, 2.816, 2.861], [8.898, 5.405, 0.433], [3.788, 5.969, 6.543], [1.237, 4.99, 5.902], [1.748, 7.916, 1.788], [1.128, 6.974, 7.725], [1.344, 0.781, 4.622], [2.54, 9.929, 0.333], [5.845, 4.698, 7.545], [9.468, 1.541, 8.165], [7.506, 2.79, 7.042]], "Si": [[0.639, 1.653, 3.389], [9.765, 4.484, 10.244], [8.192, 2.449, 8.466], [5.338, 3.584, 1.667], [5.32, 5.979, 3.177], [4.588, 5.617, 7.89], [7.315, 6.601, 5.345], [5.767, 1.752, 10.226], [1.43, 3.489, 5.403], [8.701, 8.68, 9.295], [3.629, 3.718, 10.025], [10.241, 10.021, 2.667], [0.95, 2.257, 0.271], [1.288, 8.921, 0.59], [0.945, 7.762, 3.165], [0.199, 7.005, 9.038], [7.912, 6.655, 0.589], [6.106, 8.209, 7.751], [6.626, 3.93, 6.353], [10.513, 0.46, 8.723], [3.596, 9.707, 7.172], [8.888, 7.612, 3.141], [3.919, 9.994, 10.286], [1.549, 0.838, 6.271], [4.319, 3.585, 4.292]], "Ta": [[2.119, 6.725, 6.162], [4.672, 6.963, 0.2]]}}, "structure_relaxed_by_dft": {"cubic_cell_side_angstrom": 10.801, "positions_angstrom": {"O": [[5.575, 3.366, 5.33], [0.034, 9.761, 1.141], [7.221, 8.915, 8.7], [3.15, 6.762, 10.508], [10.543, 3.297, 0.248], [4.962, 8.927, 10.738], [1.813, 7.127, 4.338], [9.535, 7.517, 8.473], [0.523, 3.099, 4.032], [9.607, 10.006, 9.233], [10.348, 6.991, 2.84], [4.667, 7.035, 2.175], [6.481, 6.261, 10.726], [4.787, 0.563, 10.599], [6.206, 2.541, 0.825], [0.487, 9.259, 3.635], [7.102, 1.559, 9.39], [4.092, 5.122, 3.922], [6.13, 4.805, 2.405], [0.613, 0.048, 7.374], [0.006, 5.44, 9.527], [3.569, 4.886, 8.903], [8.58, 7.299, 4.681], [4.275, 4.306, 0.656], [4.76, 2.762, 9.412], [8.513, 8.014, 10.765], [3.059, 0.289, 6.474], [6.94, 7.382, 6.687], [3.41, 9.928, 8.765], [2.81, 8.493, 6.52], [2.982, 3.055, 4.964], [8.835, 9.222, 2.844], [1.193, 2.392, 6.562], [5.205, 9.381, 7.043], [5.127, 7.126, 8.531], [10.094, 0.771, 3.016], [0.754, 8.028, 10.084], [8.667, 3.777, 9.239], [0.576, 1.05, 9.955], [7.775, 6.942, 2.171], [6.064, 6.734, 4.359], [7.602, 5.033, 5.677], [2.272, 2.98, 10.395], [1.275, 1.797, 1.798], [4.612, 2.774, 2.909], [8.905, 5.374, 0.468], [3.809, 5.969, 6.56], [1.321, 4.963, 5.823], [1.75, 7.874, 1.777], [1.103, 6.893, 7.692], [1.328, 0.758, 4.587], [2.518, 9.888, 0.32], [5.864, 4.752, 7.6], [9.456, 1.545, 8.177], [7.475, 2.787, 7.08]], "Si": [[0.65, 1.628, 3.338], [9.742, 4.453, 10.253], [8.164, 2.426, 8.496], [5.332, 3.577, 1.694], [5.275, 5.97, 3.204], [4.598, 5.667, 7.937], [7.315, 6.592, 5.358], [5.755, 1.801, 10.243], [1.455, 3.451, 5.348], [8.716, 8.66, 9.287], [3.641, 3.743, 10.045], [10.232, 10.008, 2.635], [0.968, 2.234, 0.228], [1.28, 8.86, 0.571], [0.944, 7.768, 3.165], [0.176, 6.962, 9.004], [7.908, 6.627, 0.584], [6.114, 8.237, 7.744], [6.622, 3.962, 6.406], [10.51, 0.448, 8.695], [3.606, 9.727, 7.173], [8.876, 7.618, 3.13], [3.891, 10.06, 10.289], [1.532, 0.827, 6.231], [4.332, 3.557, 4.312]], "Ta": [[2.134, 6.71, 6.158], [4.748, 7.114, 0.285]]}}, "run_times": ["a learned potential's quench at 7 K/ps in LAMMPS, 4 melts to a run, 4 runs (399 to 400 atoms): 4,268 to 5,563 s each on 4 vCPUs (AMD EPYC).", "a learned potential's quench of 6 small cells in LAMMPS (82 atoms): 304 s on 4 vCPUs (AMD EPYC).", "r²SCAN relaxation, 6 runs (82 atoms): 24 to 51 s each on 16 vCPUs (AMD EPYC, Intel Xeon).", "r²SCAN single point, 6 runs (82 atoms): 5 to 14 s each on 16 vCPUs (AMD EPYC, Intel Xeon).", "HSE06 single point, 6 runs (82 atoms): 16 to 26 s each on 16 vCPUs (AMD EPYC)."]}